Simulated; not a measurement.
{"material": "P-43m Cu₃TaSe₄(100) on P4/nmm Ba₂OTe(001)", "family": "junctions of semiconductors and insulators", "design": {"substrate": "Ba2OTe", "film": "Cu3TaSe4", "fit": 1}, "method": "One abrupt interface between two stoichiometric slabs in vacuum, at 0 K, with the film strained to the substrate. Indices are on the axes of each space group's standard setting. Each crystal was relaxed beforehand in r²SCAN+rVV10 in VASP. The learned potential PET-MAD ranked its faces and endings, and with D3 chose the arrangement, and but for magnetic metals and some other magnets set the film's thinning and inner displacements and each slab's far face, which DFT holds as they are. r²SCAN+rVV10 in our DFT code (PAW, 480 eV, dipole correction) relaxed up to 6 Å on each side of the interface, and the same atoms of each slab alone, for up to three pairs of endings. The values are those of the pair with the highest work of separation less the cost of its two cuts, which is the potential's less what the bare slabs gain in DFT. That pair's bare film is then compared, by its shape, with a table, made once beforehand, of the substrates that this library's calculations relaxed for the same cut of its face. Here the most like of them lies clearly above the lowest in a cell that tiles this one, of those with no more paired anions. So the film is also started from that lowest slab, strained to fit, and relaxed and run in the same way as the search's. It ends 0.20 J/m² lower, so the work of separation, the film's bare levels and the dipole are that film's. The field that carries the film's band edges to the interface in the joined cell is still fitted with the search's own film. Band edges are those of the unstrained bulk crystals in HSE06, plus any spin–orbit shift, lined up by the atoms' potentials in each slab's middle, and followed to the interface along any field there. The spin–orbit shifts of Ba₂OTe and Cu₃TaSe₄ are from r²SCAN in VASP.", "check_against_measurements": {"summary": "The valence offsets were compared with published measurements on 103 pairs, whatever face was measured, and the conduction offsets on 40, many of them derived from measured gaps. They were 0.91 and 0.93 eV off (root mean square). Half of the valence offsets were within 0.38 eV, but 19 missed by over 1 eV, and the worst by 3.9 eV. Sorted afterwards, those with a face that is said to be made neutral by a partly filled plane, or with a warning of a field, did no better than predicting no change, and those with a gap of over 6 eV were about 1.2 eV off. The work and the dipole are unchecked. About a fifth of the library was added after this comparison: most of its magnets, ordered alloys and semimetals, every crystal of over 24 atoms, and those with Pr, Nd or a noble gas.", "properties": {"valence offset": {"bar": "missed, with a mean error in a change of 0.92 eV, against a bar of 0.35 and 1.76 for predicting no change", "least_change_taken_as_resolved": "0.95 eV"}, "conduction offset": {"bar": "missed, with a mean error in a change of 0.70 eV, against a bar of 0.35 and 1.42 for predicting no change", "least_change_taken_as_resolved": "0.95 eV"}}}, "warnings": ["Nothing tests how far the two crystals would react in time, or whether this interface could be grown. Other faces, endings or oxygen contents can give very different values."], "caution": "Some of these results are doubtful; see the notes after them.", "substrate": {"formula": "Ba2OTe", "space_group": "P4/nmm", "lattice_lengths_A": [5.042, 5.042, 9.982], "face": "(001)", "cells_in_the_ending": 1, "outer_planes_before_relaxing": "Ba, Te at 0.4 Å, O at 2.4 Å", "on_the_relaxed_bare_face": "each element's outermost atom lies at a depth of 0.0 Å for Ba, 0.3 Å for Te and 2.4 Å for O", "hse06_gap_eV": 2.42, "r2scan_rvv10_gap_without_spin_orbit_coupling_eV": 2.1, "spin_orbit_coupling_included": true, "bare_ionisation_energy_eV": 4.44, "bare_electron_affinity_eV": 2.03}, "film": {"formula": "Cu3TaSe4", "space_group": "P-43m", "lattice_lengths_A": [5.619, 5.619, 5.619], "face": "(100)", "cells_in_the_ending": 2, "outer_planes_before_relaxing": "Cu, Se₄ at 1.4 Å, Cu₄Ta₂ at 2.8 Å", "on_the_relaxed_bare_face": "each element's outermost atom lies at a depth of 0.0 Å for Se, 1.3 Å for Cu and 1.4 Å for Ta", "note": "The lattice lengths are the unstrained crystal's, and the bare levels the strained film's.", "hse06_gap_eV": 2.39, "r2scan_rvv10_gap_without_spin_orbit_coupling_eV": 1.74, "spin_orbit_coupling_included": true, "bare_ionisation_energy_eV": 6.18, "bare_electron_affinity_eV": 3.78}, "fit": "4 cells of Cu₃TaSe₄(100) on 5 of Ba₂OTe(001), with [001] along [120], in 127.1 Å² and 208 atoms; the film is strained by +0.3% and +0.3% in the plane and +0.0% along its normal", "values": {"valence_offset_eV": -0.3, "conduction_offset_eV": -0.32, "work_of_separation_J_per_m2": 0.53, "shortest_distance_across_A": 2.48, "interface_dipole_eV": 1.43, "alignment": "staggered (type II), with the lower conduction edge in Cu₃TaSe₄ and the higher valence edge in Ba₂OTe"}, "standard_errors": {}, "definitions": {"valence_offset_eV": "The film's valence edge less the substrate's.", "conduction_offset_eV": "The film's conduction edge less the substrate's.", "work_of_separation_J_per_m2": "The energy to part the interface into two relaxed slabs, with the film still strained.", "shortest_distance_across_A": "The shortest distance between an atom of the substrate and one of the film.", "interface_dipole_eV": "How far joining raises the film's levels against the substrate's, from where a common vacuum level puts them."}, "search": ["the learned potential PET-MAD, with D3's dispersion, relaxed 32 placings, and has a work of separation of 0.78 J/m² for this one, against its own bare slabs", "Ba₂OTe ends, before relaxing and in one cell of its face, in Ba, Te at 0.4 Å, O at 2.4 Å", "Cu₃TaSe₄(100) is made neutral by a partly filled outer plane, and ends, before relaxing and in 2 cells of its face, in Cu, Se₄ at 1.4 Å, Cu₄Ta₂ at 2.8 Å"], "other_endings": [], "bonding": "shortest distance across 2.48 Å (Cu–Te, the film's atom first); contacts within 1.17 times their covalent radii and 0.7 Å of both atoms' shortest: Cu–Te 1.6 per nm² at 2.48–2.49 Å, Se–Ba 4.7 per nm² at 3.39–3.75 Å", "structure": {"cell_A": [[5.042, 10.083, 0.0], [-10.083, 5.042, 0.0], [0.0, 0.0, 53.76]], "symbols": "Ba Te O Ba Ba O Te Ba Ba Te O Ba Ba O Te Ba Ba Te O Ba Ba O Te Ba Ba Te O Ba Ba O Te Ba Ba Te O Ba Ba O Te Ba Ba Te O Ba Ba O Te Ba Ba Te O Ba Ba O Te Ba Ba Te O Ba Ba O Te Ba Ba Te O Ba Ba O Te Ba Ba Te O Ba Ba O Te Ba Cu Se Se Se Se Cu Cu Ta Cu Cu Ta Se Se Se Se Cu Cu Se Se Se Se Cu Cu Ta Cu Cu Ta Se Se Se Se Cu Cu Se Se Se Se Cu Cu Ta Cu Cu Ta Se Se Se Se Cu Cu Se Se Se Se Cu Cu Ta Cu Cu Ta Se Se Se Se Cu Cu Se Se Se Se Cu Cu Ta Cu Cu Ta Se Se Se Se Cu Cu Se Se Se Se Cu Cu Ta Cu Cu Ta Se Se Se Se Cu Cu Se Se Se Se Cu Cu Ta Cu Cu Ta Se Se Se Se Cu Cu Se Se Se Se Cu Cu Ta Cu Cu Ta Se Se Se Se Cu", "substrate_atoms": 80, "positions_from_the_learned_potential_A": [[-5.04, 7.57, 6.67], [-2.52, 5.04, 6.99], [-5.04, 7.57, 9.05], [-5.05, 5.04, 9.96], [-2.53, 7.56, 9.95], [-2.52, 5.04, 10.83], [-5.04, 7.56, 12.92], [-2.52, 5.04, 13.27], [-5.04, 7.56, 16.59], [-2.52, 5.04, 16.94], [-5.04, 7.56, 19.02], [-5.03, 5.03, 19.95], [-2.5, 7.55, 19.95], [-2.5, 5.03, 20.83], [-4.96, 7.56, 22.85], [-2.39, 4.89, 23.27], [-5.04, 12.61, 6.67], [-2.52, 10.09, 6.99], [-5.04, 12.61, 9.05], [-5.05, 10.08, 9.96], [-2.53, 12.6, 9.95], [-2.52, 10.08, 10.83], [-5.04, 12.6, 12.92], [-2.52, 10.08, 13.27], [-5.04, 12.6, 16.59], [-2.52, 10.08, 16.94], [-5.04, 12.6, 19.02], [-5.04, 10.08, 19.93], [-2.5, 12.62, 19.93], [-2.55, 10.1, 20.83], [-5.13, 12.59, 22.83], [-2.39, 10.05, 23.27], [0.0, 2.52, 6.67], [-7.56, 5.04, 6.99], [0.0, 2.53, 9.05], [5.04, 10.08, 9.96], [-7.57, 7.56, 9.95], [-7.56, 5.04, 10.83], [-0.0, 2.52, 12.92], [-7.56, 5.04, 13.27], [-0.0, 2.52, 16.59], [-7.56, 5.04, 16.94], [-0.0, 2.52, 19.02], [5.02, 10.09, 19.95], [-7.58, 7.54, 19.93], [-7.57, 5.04, 20.85], [0.03, 2.44, 22.68], [-7.57, 5.04, 23.3], [0.0, 7.57, 6.67], [-7.56, 10.09, 6.99], [0.0, 7.57, 9.05], [-0.01, 5.04, 9.96], [2.51, 7.56, 9.95], [2.52, 5.04, 10.83], [-0.0, 7.56, 12.92], [2.52, 5.04, 13.27], [-0.0, 7.56, 16.59], [2.52, 5.04, 16.94], [-0.0, 7.56, 19.02], [0.0, 5.03, 19.91], [2.49, 7.57, 19.95], [-7.54, 10.06, 20.83], [-0.01, 7.55, 22.73], [2.39, 5.07, 23.27], [-5.04, 2.52, 6.67], [2.52, 10.09, 6.99], [-5.04, 2.53, 9.05], [-0.01, 10.08, 9.96], [-2.53, 2.52, 9.95], [2.52, 10.08, 10.83], [0.0, 12.6, 12.92], [2.52, 10.08, 13.27], [0.0, 12.6, 16.59], [2.52, 10.08, 16.94], [0.0, 12.6, 19.02], [-0.02, 10.09, 19.92], [-2.53, 2.52, 19.91], [2.49, 10.09, 20.84], [-5.08, 2.59, 22.68], [2.38, 10.21, 23.27], [-1.33, 11.26, 47.09], [-0.68, 9.34, 45.96], [0.56, 5.62, 45.96], [-3.2, 4.31, 46.0], [3.09, 10.65, 46.0], [-0.11, 1.2, 44.57], [1.23, 10.06, 44.57], [-1.32, 11.26, 44.52], [-5.04, 3.67, 44.57], [-1.35, 4.91, 44.57], [3.72, 8.74, 44.67], [0.58, 11.89, 43.13], [-0.7, 3.07, 43.14], [-1.97, 6.84, 43.21], [-5.72, 5.59, 43.21], [-1.32, 11.26, 41.77], [3.72, 8.74, 41.77], [-0.69, 9.37, 40.38], [0.56, 5.59, 40.38], [-3.21, 4.33, 40.38], [3.08, 10.63, 40.38], [-0.06, 1.18, 38.97], [1.2, 10.0, 38.96], [-1.32, 11.26, 38.96], [-5.11, 3.7, 38.97], [-1.32, 4.96, 38.96], [3.72, 8.74, 38.96], [0.57, 11.9, 37.55], [-0.69, 3.06, 37.55], [-1.95, 6.86, 37.55], [-5.73, 5.58, 37.55], [-1.32, 11.26, 36.16], [3.72, 8.74, 36.16], [-0.69, 9.37, 34.76], [0.56, 5.59, 34.76], [-3.21, 4.33, 34.76], [3.08, 10.63, 34.76], [-0.06, 1.18, 33.35], [1.2, 10.0, 33.34], [-1.32, 11.26, 33.35], [-5.11, 3.7, 33.35], [-1.32, 4.96, 33.34], [3.72, 8.74, 33.35], [0.57, 11.9, 31.94], [-0.69, 3.06, 31.93], [-1.95, 6.86, 31.94], [-5.73, 5.58, 31.93], [-1.28, 11.16, 30.53], [3.7, 8.79, 30.56], [-0.69, 9.29, 29.08], [0.57, 5.68, 29.08], [-3.16, 4.31, 29.14], [3.02, 10.64, 29.14], [-0.17, 1.29, 27.78], [1.22, 9.93, 27.69], [-1.31, 11.2, 27.69], [-4.99, 3.59, 27.75], [-1.35, 5.03, 27.71], [3.79, 8.77, 27.77], [0.57, 11.79, 26.29], [-0.7, 3.16, 26.31], [-2.13, 6.92, 26.23], [-5.84, 5.52, 26.43], [-5.84, 13.18, 25.14], [1.19, 3.69, 47.09], [-8.24, 6.82, 45.96], [-1.96, 13.19, 45.96], [-5.72, 11.87, 46.0], [-4.48, 8.13, 46.0], [-2.63, 8.76, 44.57], [-6.33, 7.54, 44.57], [1.2, 3.7, 44.52], [2.53, 6.19, 44.57], [-3.87, 12.47, 44.57], [-3.84, 6.22, 44.67], [-6.98, 9.37, 43.13], [-3.22, 10.63, 43.14], [-4.49, 14.41, 43.21], [1.85, 8.11, 43.21], [1.2, 3.7, 41.77], [-3.84, 6.22, 41.77], [-8.25, 6.85, 40.38], [-1.96, 13.15, 40.38], [-5.73, 11.89, 40.38], [-4.48, 8.11, 40.38], [-2.59, 8.74, 38.97], [-6.36, 7.48, 38.96], [1.2, 3.7, 38.96], [2.46, 6.22, 38.97], [-3.84, 12.52, 38.96], [-3.84, 6.22, 38.96], [-6.99, 9.38, 37.55], [-3.21, 10.63, 37.55], [-4.47, 14.42, 37.55], [1.83, 8.1, 37.55], [1.2, 3.7, 36.16], [-3.84, 6.22, 36.16], [-8.25, 6.85, 34.76], [-1.96, 13.15, 34.76], [-5.73, 11.89, 34.76], [-4.48, 8.11, 34.76], [-2.59, 8.74, 33.35], [-6.36, 7.48, 33.34], [1.2, 3.7, 33.35], [2.46, 6.22, 33.35], [-3.84, 12.52, 33.34], [-3.84, 6.22, 33.35], [-6.99, 9.38, 31.94], [-3.21, 10.63, 31.93], [-4.47, 14.42, 31.94], [1.83, 8.1, 31.93], [1.16, 3.8, 30.53], [-3.82, 6.17, 30.56], [-8.35, 6.92, 29.17], [-1.85, 13.08, 29.16], [-5.71, 11.94, 29.22], [-4.51, 8.06, 29.22], [-2.69, 8.75, 27.79], [-6.4, 7.44, 27.85], [1.19, 3.76, 27.69], [2.56, 6.22, 27.77], [-3.8, 12.55, 27.86], [-3.9, 6.19, 27.78], [-6.89, 9.34, 26.42], [-3.33, 10.65, 26.43], [-4.34, 14.5, 26.46], [2.04, 8.04, 26.2], [-4.33, 6.87, 25.15]], "relaxed_positions_A": [[-5.04, 7.57, 6.67], [-2.52, 5.04, 6.99], [-5.04, 7.57, 9.05], [-5.05, 5.04, 9.96], [-2.53, 7.56, 9.95], [-2.52, 5.04, 10.83], [-5.04, 7.56, 12.92], [-2.52, 5.04, 13.27], [-5.04, 7.56, 16.59], [-2.52, 5.04, 16.94], [-5.04, 7.56, 19.02], [-5.03, 5.03, 19.93], [-2.5, 7.55, 19.93], [-2.5, 5.03, 20.83], [-4.98, 7.56, 22.86], [-2.4, 4.9, 23.22], [-5.04, 12.61, 6.67], [-2.52, 10.09, 6.99], [-5.04, 12.61, 9.05], [-5.05, 10.08, 9.96], [-2.53, 12.6, 9.95], [-2.52, 10.08, 10.83], [-5.04, 12.6, 12.92], [-2.52, 10.08, 13.27], [-5.04, 12.6, 16.59], [-2.52, 10.08, 16.94], [-5.04, 12.6, 19.02], [-5.04, 10.08, 19.89], [-2.5, 12.62, 19.9], [-2.55, 10.11, 20.83], [-5.12, 12.58, 22.85], [-2.4, 10.06, 23.24], [0.0, 2.52, 6.67], [-7.56, 5.04, 6.99], [0.0, 2.53, 9.05], [5.04, 10.08, 9.96], [-7.57, 7.56, 9.95], [-7.56, 5.04, 10.83], [0.0, 2.52, 12.92], [-7.56, 5.04, 13.27], [0.0, 2.52, 16.59], [-7.56, 5.04, 16.94], [0.0, 2.52, 19.02], [5.02, 10.09, 19.93], [-7.58, 7.54, 19.91], [-7.57, 5.04, 20.86], [0.03, 2.44, 22.72], [-7.57, 5.04, 23.27], [0.0, 7.57, 6.67], [-7.56, 10.09, 6.99], [0.0, 7.57, 9.05], [-0.01, 5.04, 9.96], [2.51, 7.56, 9.95], [2.52, 5.04, 10.83], [0.0, 7.56, 12.92], [2.52, 5.04, 13.27], [0.0, 7.56, 16.59], [2.52, 5.04, 16.94], [0.0, 7.56, 19.02], [0.01, 5.03, 19.89], [2.49, 7.56, 19.93], [-7.54, 10.05, 20.83], [-0.01, 7.56, 22.77], [2.4, 5.06, 23.24], [-5.04, 2.52, 6.67], [2.52, 10.09, 6.99], [-5.04, 2.53, 9.05], [-0.01, 10.08, 9.96], [-2.53, 2.52, 9.95], [2.52, 10.08, 10.83], [0.0, 12.6, 12.92], [2.52, 10.08, 13.27], [0.0, 12.6, 16.59], [2.52, 10.08, 16.94], [0.0, 12.6, 19.02], [-0.02, 10.09, 19.9], [-2.53, 2.52, 19.89], [2.49, 10.08, 20.83], [-5.08, 2.6, 22.72], [2.39, 10.21, 23.23], [-1.33, 11.26, 47.12], [-0.68, 9.34, 46.0], [0.56, 5.62, 45.99], [-3.2, 4.31, 46.03], [3.09, 10.65, 46.03], [-0.11, 1.2, 44.6], [1.24, 10.06, 44.6], [-1.32, 11.26, 44.55], [-5.04, 3.67, 44.61], [-1.34, 4.91, 44.6], [3.72, 8.74, 44.7], [0.58, 11.9, 43.16], [-0.7, 3.07, 43.17], [-1.96, 6.85, 43.24], [-5.71, 5.59, 43.24], [-1.32, 11.26, 41.81], [3.72, 8.74, 41.81], [-0.69, 9.37, 40.41], [0.56, 5.59, 40.41], [-3.21, 4.33, 40.41], [3.08, 10.63, 40.41], [-0.06, 1.18, 39.01], [1.2, 10.0, 38.99], [-1.32, 11.26, 39.0], [-5.11, 3.7, 39.01], [-1.32, 4.96, 38.99], [3.72, 8.74, 39.0], [0.57, 11.9, 37.59], [-0.69, 3.06, 37.58], [-1.95, 6.86, 37.59], [-5.73, 5.59, 37.58], [-1.32, 11.26, 36.19], [3.72, 8.74, 36.19], [-0.69, 9.37, 34.79], [0.56, 5.59, 34.79], [-3.21, 4.33, 34.79], [3.08, 10.63, 34.79], [-0.06, 1.18, 33.39], [1.2, 10.0, 33.37], [-1.32, 11.26, 33.38], [-5.11, 3.7, 33.39], [-1.32, 4.96, 33.37], [3.72, 8.74, 33.38], [0.57, 11.9, 31.97], [-0.69, 3.06, 31.97], [-1.95, 6.86, 31.97], [-5.73, 5.59, 31.97], [-1.28, 11.18, 30.55], [3.7, 8.79, 30.58], [-0.69, 9.29, 29.12], [0.58, 5.68, 29.12], [-3.15, 4.31, 29.17], [3.03, 10.65, 29.17], [-0.16, 1.29, 27.79], [1.22, 9.94, 27.7], [-1.31, 11.21, 27.73], [-5.0, 3.59, 27.77], [-1.33, 5.02, 27.72], [3.79, 8.77, 27.8], [0.55, 11.8, 26.32], [-0.68, 3.15, 26.33], [-2.13, 6.92, 26.27], [-5.83, 5.54, 26.46], [-5.85, 13.19, 25.15], [1.19, 3.7, 47.12], [-8.24, 6.82, 46.0], [-1.96, 13.19, 45.99], [-5.72, 11.87, 46.03], [-4.48, 8.13, 46.03], [-2.63, 8.77, 44.6], [-6.33, 7.54, 44.6], [1.2, 3.7, 44.55], [2.53, 6.19, 44.61], [-3.87, 12.47, 44.6], [-3.84, 6.22, 44.7], [-6.98, 9.37, 43.16], [-3.22, 10.63, 43.17], [-4.49, 14.41, 43.24], [1.85, 8.11, 43.24], [1.2, 3.7, 41.81], [-3.84, 6.22, 41.81], [-8.25, 6.85, 40.41], [-1.96, 13.15, 40.41], [-5.73, 11.89, 40.41], [-4.48, 8.11, 40.41], [-2.58, 8.74, 39.01], [-6.36, 7.48, 38.99], [1.2, 3.7, 39.0], [2.46, 6.22, 39.01], [-3.84, 12.52, 38.99], [-3.84, 6.22, 39.0], [-6.99, 9.38, 37.59], [-3.21, 10.63, 37.58], [-4.47, 14.42, 37.59], [1.83, 8.11, 37.58], [1.2, 3.7, 36.19], [-3.84, 6.22, 36.19], [-8.25, 6.85, 34.79], [-1.96, 13.15, 34.79], [-5.73, 11.89, 34.79], [-4.48, 8.11, 34.79], [-2.58, 8.74, 33.39], [-6.36, 7.48, 33.37], [1.2, 3.7, 33.38], [2.46, 6.22, 33.39], [-3.84, 12.52, 33.37], [-3.84, 6.22, 33.38], [-6.99, 9.38, 31.97], [-3.21, 10.63, 31.97], [-4.47, 14.42, 31.97], [1.83, 8.11, 31.97], [1.17, 3.79, 30.55], [-3.82, 6.17, 30.58], [-8.34, 6.91, 29.2], [-1.85, 13.1, 29.19], [-5.7, 11.93, 29.24], [-4.5, 8.07, 29.25], [-2.68, 8.75, 27.81], [-6.4, 7.46, 27.87], [1.19, 3.75, 27.73], [2.56, 6.21, 27.79], [-3.8, 12.55, 27.87], [-3.9, 6.19, 27.8], [-6.9, 9.34, 26.45], [-3.31, 10.66, 26.46], [-4.35, 14.48, 26.48], [2.04, 8.05, 26.25], [-4.32, 6.87, 25.16]], "largest_force_eV_per_A": 0.071}, "notes_on_the_results": {"warnings": ["Cu₃TaSe₄'s bare levels, and so the dipole, are those of its partly filled plane, and may be far from a real surface's. So may the line-up, where the crystals hardly bond.", "Alone, the slab of Cu₃TaSe₄ has rearranged, moving an atom of Cu by 4.0 Å. Its bare levels are that slab's, and the work is measured against it.", "The joined cell is the search's own, and wasn't started again from the lower bare film, so it may not be the lowest. A lower one would have a higher work, and could have another line-up and dipole.", "The comparison with measurements had each search's own bare slabs and joined cell, so it doesn't test a work that is found this way."]}, "run_times": ["structure search with the learned potential PET-MAD and D3 (208 atoms): 259 s on 16 vCPUs (AMD EPYC).", "r²SCAN+rVV10 potentials and edges of a bulk crystal in our DFT code, 2 runs (8 atoms): 5 to 6 s each on 16 vCPUs (AMD EPYC).", "HSE06 band edges of a bulk crystal in our DFT code, 2 runs (8 atoms): 8 to 12 s each on 16 vCPUs (AMD EPYC).", "r²SCAN+rVV10 relaxation of a slab in our DFT code, 3 runs (80 to 208 atoms): 81 to 1,583 s each on 16 vCPUs (Intel Xeon).", "r²SCAN+rVV10 single point of a slab in our DFT code, 3 runs (80 to 208 atoms): 34 to 757 s each on 16 vCPUs (AMD EPYC, Intel Xeon).", "r²SCAN+rVV10 relaxation of the film that starts from the table's slab in our DFT code (128 atoms): 198 s on 16 vCPUs (Intel Xeon).", "r²SCAN+rVV10 single point of the film that starts from the table's slab in our DFT code (128 atoms): 671 s on 16 vCPUs (Intel Xeon).", "HSE06 band edges of Ba₂OTe, at listed points and over the zone, in our DFT code (8 atoms): 12 s on 16 vCPUs (Intel Xeon).", "HSE06 band edges of Cu₃TaSe₄, at listed points and over the zone, in our DFT code (8 atoms): 18 s on 16 vCPUs (AMD EPYC)."]}